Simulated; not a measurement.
{"formula": "FrRbO2", "space_group": "C2/c", "property": "Bader charges", "method": {"name": "r²SCAN+rVV10, with Bader's analysis of the density", "program": "our DFT code", "known_error": "In our tests on over 100 crystals, our DFT code's and VASP's mean charges of an element differed by 0.01 e in the median, and by about 0.3 e at most, in perchlorates, where our DFT code's match a calculation with all the electrons."}, "notes": ["A Bader charge is not an oxidation state: in a salt it's usually smaller, and in an alloy it also counts how the atoms share the space.", "Our own script averages the atoms' charges, and gives any maximum of the density on a bond between two like atoms of a non-metal or metalloid to those atoms.", "The values leave out spin–orbit coupling.", "The remaining notes are on the crystal's structure and ground state.", "Nearly all the compounds of Fr from which the hull is built are copies of like elements' compounds, so a missing competing phase is likelier than usual.", "The gap in r²SCAN+rVV10 is typically 20 to 30% too narrow, by our tests."], "structure": {"cell": {"a": 7.421, "b": 7.564, "c": 7.086, "beta": 97.88}, "sites": [["Fr", "4e", 0, 0.1034, 0.25], ["Rb", "4e", 0, 0.5875, 0.25], ["O", "8f", 0.2376, 0.1698, 0.9374]], "relaxed_in": "r²SCAN+rVV10", "starting_structure": "a guess, made by putting other elements into another crystal's structure, with its cell estimated from like compounds, by learned potentials and a fit to DFT's volumes"}, "values": {"mean_charges_e": {"Fr": 0.83, "Rb": 0.82, "O": -0.82}, "mean_basin_volumes_Å3": {"Fr": 39.3, "Rb": 26.7, "O": 16.1}}, "ground_state": {"method": "r²SCAN+rVV10", "program": "our DFT code", "energy_above_hull_meV_per_atom": 23, "magnetic_order": "none"}, "run_times": {"this_property": ["Our DFT code, r²SCAN+rVV10 single point with Bader charges (8 atoms, 196 k-points): 27 s on 4 vCPUs (Intel Xeon)."]}}